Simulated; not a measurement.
{"property": "nucleation of a metal on a surface: a small cluster, flat against heaped", "metal": "Ag", "atoms": 5, "substrate": "monolayer WSe₂", "series": ["Ag clusters on monolayer WSe₂, by the number of atoms", "Clusters of 5 atoms on monolayer WSe₂, by the metal", "Clusters of 5 Ag atoms, by the substrate"], "slab": "It's one free-standing layer. Its cell has 48 atoms.", "method": "Plane-wave PAW DFT, with a dipole correction, a 2×2 k-mesh and 0.03 eV of Gaussian smearing, from which the energies are extrapolated to none. r²SCAN+rVV10 (cutoff 450 eV) chose the structures. PBEsol (420 eV) and rev-vdW-DF2 (420 eV) relaxed those again wherever they give a value, with no wider search. Each of these has its own lattice constant. In the DFT code each final energy had a search for lower electronic states with collinear spins, which doesn't try every magnetic order. There is no spin–orbit, zero-point or thermal term, and no vibrations were calculated. The free atom is in each method's lowest state, which needn't be the real atom's.", "search": "The learned potentials PET-MAD-S v1.6.0 and PET-OMat-S v1.0.0 (with D3) and a third one relaxed 486 random, grown and altered starts, and any that split or came within 4.3 Å of its periodic image was dropped. r²SCAN+rVV10 at 450 eV on a 1×1 k-mesh shifted off Γ began to relax 15 of their low structures, and went on with 8, of which 4 had the full settings. A potential also chose some of the relaxations' steps, but every structure here ends on DFT's own forces (at most 0.06 eV/Å, or 0.08 in the other relaxed methods).", "definitions": "A cluster is heaped if an atom sits on top of others, or stands over 1.2 Å above one and clearly further from the slab, so an upright one counts. Any other is called flat, and can be tilted, puckered or even three-dimensional. Either may be a saddle. One under which a bond of the slab has parted counts apart, as reacted. Reactions, alloying and defects weren't searched for. But for their difference, the energies are of the lower of flat and heaped, and a positive binding is a gain.", "known_errors": "This method missed our own marks against measurements. In r²SCAN+rVV10, dimers' binding on metals had a median error of 47% (0.09 eV; always guessing the measured median gives 34%), too strong in 6 of 14, with the right sign in 10 of 11 changes over 0.1 eV. Lone atoms' binding, nearly all on metals, had a median error of 26% (0.53 eV; always guessing the measured median gives 15%), too strong in 21 of 26, with the right sign in 48 of 62 changes over 0.1 eV. Whether the flat cluster of six is the lower gave the observed wetting in 50 of 59 pairs, and wrongly said 'wets' in 9 and 'does not wet' in 0, while guessing that metals alone are wetted gets 50. No nitride, silica or passivated face was among these. A search of twice the effort from another seed, on 25 random pairs of this sort, ended over 0.1 eV lower for 8 of 129 structures and as much higher for 1 (by at most 1.2 eV, or 11% of that one's binding against free atoms). It found 6 forms that the first hadn't, and missed 3. With a denser mesh (and a metal one layer thicker) or a wider sheet, the binding per atom of 12 clusters of four against free atoms moved by at most 0.09 eV (2%). Heaped less flat moved by at most 0.11 eV (10% of its mean size), but for one case whose new search missed the lowest heap, by 2.0 eV.", "doubts": ["Some of these results are doubtful; see the notes after them."], "note": "Its flat form's atoms differ in height by 1.1 Å, so that form isn't a level layer.", "energies_eV": {"heaped less flat, for the whole cluster (positive if flat is lower)": {"r²SCAN+rVV10": 0.03, "PBEsol": 0.03, "rev-vdW-DF2": 0.04}, "binding per atom, against lone adatoms": {"r²SCAN+rVV10": 1.04, "PBEsol": 1.03, "rev-vdW-DF2": 0.96}, "binding of the last atom, against a lone adatom": {"r²SCAN+rVV10": 1.42, "PBEsol": 1.36, "rev-vdW-DF2": 1.26}, "energy per atom over the bulk metal": {"r²SCAN+rVV10": 1.43, "PBEsol": 1.37, "rev-vdW-DF2": 1.22}, "binding per atom, against free atoms": {"r²SCAN+rVV10": 1.75, "PBEsol": 1.72, "rev-vdW-DF2": 1.55}, "binding against two clusters, of 3 and 2 atoms": {"r²SCAN+rVV10": 1.71, "PBEsol": 1.61, "rev-vdW-DF2": 1.42}}, "agreement_on_the_sign": {"heaped less flat, for the whole cluster (positive if flat is lower)": "too close to tell, as a value is within 0.05 eV of zero", "binding per atom, against lone adatoms": "all 3 methods agree"}, "structures_in_r²SCAN+rVV10": {"surface_cell_ang": [[13.2, 0.0], [6.6, 11.43]], "flat": {"shape": "three-dimensional", "raised_atoms": 0, "distances_between_neighbours_ang": [2.66, 2.66, 2.69, 2.69, 2.71, 2.71, 2.74], "each_atom's_nearest_in_the_slab_ang": ["Se 2.74", "Se 3.61", "Se 2.75", "Se 2.74", "Se 2.75"], "heights_over_the_clean_slab's_highest_atom_but_H_ang": [2.6, 3.63, 2.52, 2.6, 2.53], "largest_move_of_a_slab_atom_but_H_ang": 0.03, "bader_charge_e": 0.23, "atoms'_Hirshfeld_moments_muB": [0.1, 0.1, 0.1, 0.1, 0.1], "moment_of_the_cell_muB": 1.0, "highest_filled_and_lowest_empty_level_on_the_mesh_from_the_vacuum_eV": [-4.22, -3.99], "binding_within_the_cluster_lifted_off_and_frozen_eV": 6.79, "binding_of_that_frozen_cluster_to_the_slab_eV": 1.94, "distance_to_its_periodic_image_ang": 8.4, "atoms_from_its_middle_ang": ["Ag -1.91 -0.48 -0.18", "Ag 0.60 -0.35 0.85", "Ag -0.26 -2.61 -0.26", "Ag -0.54 1.89 -0.17", "Ag 2.12 1.54 -0.25"], "nearest_slab_atoms_ang": ["Se -2.80 -0.30 -2.76", "Se -1.14 2.57 -2.76", "Se -1.15 -3.17 -2.80", "Se 2.17 2.57 -2.79"]}, "heaped": {"shape": "three-dimensional", "raised_atoms": 1, "distances_between_neighbours_ang": [2.66, 2.68, 2.68, 2.7, 2.71, 2.72, 2.77], "each_atom's_nearest_in_the_slab_ang": ["Se 3.68", "Se 2.84, Se 3.25", "Se 2.72", "Se 2.77", "Se 2.95, Se 3.14, Se 3.17"], "heights_over_the_clean_slab's_highest_atom_but_H_ang": [3.65, 2.51, 2.61, 2.54, 2.43], "largest_move_of_a_slab_atom_but_H_ang": 0.03, "bader_charge_e": 0.26, "atoms'_Hirshfeld_moments_muB": [0.1, 0.1, 0.1, 0.1, 0.1], "moment_of_the_cell_muB": 1.0, "highest_filled_and_lowest_empty_level_on_the_mesh_from_the_vacuum_eV": [-4.24, -4.02], "binding_within_the_cluster_lifted_off_and_frozen_eV": 6.78, "binding_of_that_frozen_cluster_to_the_slab_eV": 1.92, "distance_to_its_periodic_image_ang": 8.7, "atoms_from_its_middle_ang": ["Ag 0.60 0.17 0.90", "Ag 0.47 2.59 -0.24", "Ag 1.64 -2.05 -0.13", "Ag -1.02 -1.70 -0.21", "Ag -1.69 0.98 -0.32"], "nearest_slab_atoms_ang": ["Se 1.78 -2.72 -2.77", "Se -1.54 -2.71 -2.74", "Se 1.75 3.01 -2.74", "Se -3.18 0.16 -2.73", "Se 0.12 0.14 -2.75", "Se -1.54 3.01 -2.75"]}}, "lone_adatom": {"binding_against_the_free_atom_eV": {"r²SCAN+rVV10": 0.71, "PBEsol": 0.69, "rev-vdW-DF2": 0.59}, "in_r²SCAN+rVV10": {"each_atom's_nearest_in_the_slab_ang": ["Se 2.88, Se 2.88, Se 2.88"], "heights_over_the_clean_slab's_highest_atom_but_H_ang": [2.17], "largest_move_of_a_slab_atom_but_H_ang": 0.01, "bader_charge_e": 0.12, "atoms'_Hirshfeld_moments_muB": [0.5], "moment_of_the_cell_muB": 1.0, "highest_filled_and_lowest_empty_level_on_the_mesh_from_the_vacuum_eV": [-4.29, -3.78]}}, "free_atom's_unpaired_electrons": {"r²SCAN+rVV10": 1.0, "PBEsol": 1.0, "rev-vdW-DF2": 1.0, "HSE06+D3(BJ)": 1.0}, "bulk_metal_cohesive_energy_eV": {"r²SCAN+rVV10": 3.17, "PBEsol": 3.09, "rev-vdW-DF2": 2.77}, "clean_slab_in_r²SCAN+rVV10": {"band_edges_from_the_vacuum_on_a_3x3_mesh_through_Gamma_eV": [-5.35, -3.64]}, "other_runs": "Those of the lone adatom, the clean slab and the other references are in this pair's record of two atoms, and each smaller cluster's in its own.", "notes_on_the_results": {"doubts": ["The program questioned the state or energy of the flat cluster in r²SCAN+rVV10 (unconfirmed_state), the heaped cluster in r²SCAN+rVV10 (unconfirmed_state) and the heaped cluster in PBEsol (unconfirmed_state)."]}, "run_times": ["relaxations with a learned potential, and not DFT, 5 runs (53 atoms): 1 to 17 s each on one shared H100.", "search for a cluster's structures on the learned potential PET-MAD-S v1.6.0 (53 atoms): 249 s on 8 vCPUs (AMD EPYC).", "search for a cluster's structures on the learned potential PET-OMat-S v1.0.0 (53 atoms): 257 s on 8 vCPUs (AMD EPYC).", "r²SCAN+rVV10 points of a first look at a cluster, in the DFT code, 7 runs (53 atoms): 98 to 167 s each on 8 vCPUs (AMD EPYC).", "r²SCAN+rVV10 points of a first look at a cluster (first steps chosen on PET-OMat-S v1.0.0, corrected to them), in the DFT code, 5 runs (53 atoms): 118 to 193 s each on 8 vCPUs (AMD EPYC).", "r²SCAN+rVV10 points of a first look at a cluster (first steps chosen on PET-MAD-S v1.6.0, corrected to them), in the DFT code, 3 runs (53 atoms): 98 to 138 s each on 8 vCPUs (AMD EPYC).", "r²SCAN+rVV10 points that relax a cluster (first steps chosen on PET-MAD-S v1.6.0, corrected to them), in the DFT code, 3 runs (53 atoms): 134 to 169 s each on 8 vCPUs (AMD EPYC).", "r²SCAN+rVV10 points that relax a cluster, in the DFT code, 4 runs (53 atoms): 89 to 107 s each on 8 vCPUs (AMD EPYC).", "r²SCAN+rVV10 points that relax a cluster (first steps chosen on PET-OMat-S v1.0.0, corrected to them), in the DFT code (53 atoms): 361 s on 8 vCPUs (AMD EPYC).", "r²SCAN+rVV10 points that relax a cluster, with the search for lower states, in the DFT code (53 atoms): 649 s on 16 vCPUs (AMD EPYC).", "r²SCAN+rVV10 points that relax a cluster, with the search for lower states (first steps chosen on PET-MAD-S v1.6.0, corrected to them), in the DFT code, 2 runs (53 atoms): 710 to 795 s each on 16 vCPUs (AMD EPYC).", "r²SCAN+rVV10 points that relax a cluster, with the search for lower states (first steps chosen on PET-OMat-S v1.0.0, corrected to them), in the DFT code (53 atoms): 687 s on 16 vCPUs (AMD EPYC).", "PBEsol points that relax a cluster, with the search for lower states (first steps chosen on PET-MAD-S v1.6.0, corrected to them), in the DFT code (53 atoms): 437 s on 16 vCPUs (AMD EPYC).", "rev-vdW-DF2 points that relax a cluster, with the search for lower states (first steps chosen on PET-MAD-S v1.6.0, corrected to them), in the DFT code (53 atoms): 458 s on 16 vCPUs (AMD EPYC).", "r²SCAN+rVV10 single points of a cluster lifted off its slab, with the search for lower states, in the DFT code, 2 runs (5 atoms): 98 to 116 s each on 8 vCPUs (AMD EPYC).", "PBEsol points that relax a cluster, with the search for lower states (first steps chosen on PET-OMat-S v1.0.0, corrected to them), in the DFT code (53 atoms): 477 s on 16 vCPUs (AMD EPYC).", "rev-vdW-DF2 points that relax a cluster, with the search for lower states (first steps chosen on PET-OMat-S v1.0.0, corrected to them), in the DFT code (53 atoms): 515 s on 16 vCPUs (AMD EPYC)."]}